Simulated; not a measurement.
{"formula": "Rb2LiGdI6", "space_group": "Fm-3m", "property": "refractive index and optical absorption", "method": {"name": "r²SCAN+rVV10 by independent particles, moved to HSE06's gap, without excitons, local fields, phonons or spin–orbit coupling", "program": "dft", "known_error": "We have no test on magnets, and in our tests on 54 other crystals with direct gaps over 1.2 eV, it missed the refractive index measured below the gap by 3% on average."}, "notes": ["In a magnet one shift for all transitions is crude, and those within an ion's own shell, which colour many such crystals, are missing. If p, d or f levels of I form a band edge, spin–orbit coupling mixes them, which can brighten a weak or forbidden transition, though not one that parity forbids. r²SCAN+rVV10 misplaces the f levels of Gd, so the transitions from or to them are unreliable.", "Spin–orbit coupling, which is left out, narrows the band gap by an estimated 0.36 eV, and may move the onsets by as much.", "The onsets share the error of HSE06's gap. In our tests on 150 semiconductors to which it gave 1 to 4 eV, HSE06 missed the measured gap by 0.3 eV on average, and was up to about 1 eV too narrow in ionic ones.", "The remaining notes are on the crystal's structure and ground state.", "The gap of a halide in r²SCAN+rVV10 is typically 25 to 35% too narrow, by our tests.", "With spin–orbit coupling a gap in r²SCAN+rVV10 is usually too narrow, so it needn't be nearer the real one than the gap without.", "r²SCAN+rVV10 can choose the wrong magnetic order, or give one to a crystal that really has none."], "caution": "The crystal's structure or ground state is in some doubt; see the notes after the results.", "values": {"refractive_index_at_long_wavelengths": 1.88, "electronic_permittivity": 3.54, "refractive_index_at_589_nm": 1.94, "abbe_number": 23, "onset_of_direct_absorption_at_1_per_μm_eV": 3.84, "onset_above_band_gap_eV": 0.08, "onset_of_direct_absorption_at_10_per_μm_eV": 4.84, "direct_absorption_at_589_nm_per_μm": 0, "efficiency_of_an_ideal_solar_cell_0.5_μm_thick_by_direct_absorption_percent": 0.2}, "structure": {"cell": {"a": 11.841}, "sites": [["Rb", "8c", 0.25, 0.25, 0.25], ["Li", "4a", 0, 0, 0], ["Gd", "4b", 0.5, 0.5, 0.5], ["I", "24e", 0.2457, 0, 0]], "relaxed_in": "r²SCAN+rVV10", "starting_structure": "a guess, made by putting other elements into a known structure and scaling its cell"}, "ground_state": {"method": "r²SCAN+rVV10", "program": "dft", "energy_above_hull_meV_per_atom": 41, "magnetic_order": "ferromagnetic", "kind_of_order_is_decided_in_this_method": false}, "notes_on_the_results": {"notes": ["Every transition is moved up by 1.24 eV, which makes the least direct gap 3.77 eV, as in HSE06. That is also its band gap.", "The transition across r²SCAN+rVV10's least direct gap, at Γ, is forbidden or nearly so: its Kane energy 2|p|²/m is under 0.01 eV. The first transition at that point whose mean Kane energy is 1 eV or more lies 0.99 eV higher.", "Up to 11 eV, the mean ε₂, smoothed by 0.1 eV, has peaks of 3.1 at 5.1 eV, 3.4 at 5.9 eV and 7.5 at 8.1 eV.", "The remaining notes are on the crystal's structure and ground state.", "The magnetic order is undecided, since the lowest states are too close to rank with confidence. The spins lie 8.4 Å or more apart and hardly couple, so they would be paramagnetic at all but the lowest temperatures."]}, "run_times": {"this_property": ["HSE06 single point with band energies (10 atoms, 16 k-points, bands at 2 k-points, spin-polarised): 35 s on 16 vCPUs (Intel Xeon).", "r²SCAN+rVV10 single point with independent-particle optics (10 atoms, 128 k-points, 155 bands, k·p interpolation between the k-points, spin-polarised): 2.1 min on 4 vCPUs (Intel Xeon).", "r²SCAN+rVV10 single point with independent-particle optics (10 atoms, 128 k-points, 1 k-point for the optics, 39 empty bands, spin-polarised): 2.9 min on 4 vCPUs (Intel Xeon).", "Together these used 29 vCPU-minutes."]}}